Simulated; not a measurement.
{"property": "local vibrational modes of a defect", "host": "wurtzite AlN", "formula": "AlN", "defect": "Ti on a site of Al paired with an interstitial H", "symbol": "Ti_Al–H_i", "charge": "-1", "space_group_of_the_host": "P6_3mc", "series": ["Local modes of an interstitial H paired with another defect, in wurtzite AlN", "Local modes of Ti_Al–H_i in wurtzite AlN, by charge", "Local modes of Ti_Al–H_i(-1) across hosts"], "method": "Every value is calculated by DFT, and not measured, in the plane-wave PAW program VASP 6.6.1, and is in the meta-GGA r²SCAN unless it's under another method's name. The cell has 72 sites, on the lattice of r²SCAN in our DFT code, with one mean-value k-point, a cutoff of 500 eV and the PAW files Al, H_GW, N_GW_new and Ti_sv_GW. Its charge has a uniform background, and its forces no correction for that. Each run began with a rough one in PBEsol, from neutral atoms, whose mismatch in charge can set off a BRMIX warning there. The form and spin that it starts from were the lowest at this charge in HSE06, in a search of many sites, shapes and spins in our DFT code, on an earlier build, in which this charge is stable for some Fermi levels. That leaves out states whose carrier spreads into the host's bands. Such a search misses a lower form in about 4% of cases. r²SCAN relaxed that start, and moved the light atom (H#1) by ±0.02 Å along three axes. The other force constants began as the perfect supercell's in r²SCAN, with guessed springs for new bonds. Those that a local mode needs were then calculated, by further moves along it, until at least 95% of it lay along calculated moves. That analysis is by our own code. To compare methods, the screened hybrid HSE06 and the GGAs PBEsol and RPBE were each set to relax the defect in that cell, and to move it there along the highest of those modes, up to three (only the highest of a degenerate set), allowing for a small change in their shape. All keep that one lattice. Each method's own would change its values. There is no dispersion term, spin–orbit coupling, temperature or zero-point expansion of the lattice.", "lab_check": "For modes of H, r²SCAN passed a check against 43 measured lines, mostly stretches, in Si, Ge, III–V and II–VI compounds and oxides. Taking the anharmonic fundamental where one is given, it was 3.3% off on average and 12% at worst, and its changes between defects in one host were 15% off, with the right sign in all 61 that were over 3%. Ten of those stretches have only a harmonic value, which was 5% too high on average. With the same anharmonic shifts, HSE06 was about 4% off (mostly too high), PBEsol 6% (mostly too low) and RPBE 3%. Over both H and heavier atoms, 45 isotope shifts were 4.6% off. Most of the measured lines were read in abstracts, reviews and tables, and no mode in a gap of the host's bands was among them.", "known_error": "In 95 defects in oxides, nitrides and other crystals with wide gaps, a cell of about twice this size changed local modes by 0.5% on average and 2.6% at most, but for one that relaxed otherwise. A 2×2×2 k-mesh changed those of about 120 defects by 0.2% on average and 3% at most. Harder PAW files at 950 eV changed 115 defects' modes by 0.5% on average and 7% at most. Moving every atom changed three defects' by at most 0.2%. A mode near a band's edge can count as local in one cell and not in another, and one can be missed if it's weakly localised, above all in a gap, or if it lies mostly on a displaced neighbour. Under 1,000 cm⁻¹ HSE06's values, which come from its forces, are now and then rough. ", "definitions": "A local mode here lies outside the perfect crystal's phonon bands (over 1% above their top, or in a gap and 2.5% clear of them), and has at least 30% of its kinetic energy on the light atoms and their neighbours. The defect's other atoms may have modes of their own, which are given apart, and only where they were calculated and lie over 2% above the bands. The point group is that of the atoms within about 3 Å of the defect, to 0.05 Å. Modes that it makes degenerate are given as one, at their mean, since the cell's shape and its k-points can split them, and can lower the point group too. Wavenumbers are harmonic unless they're called anharmonic, and are for each element's commonest isotope. Whether a mode shows in infrared absorption or Raman scattering isn't calculated. A light atom's force constants and own wavenumbers are with every other atom held, along its three principal axes, and aren't lines of a spectrum. Its quartiles are those of the wavenumbers among which its kinetic energy along that axis is shared once all atoms move. Inside the host's bands these are rough, since they rest mostly on the perfect crystal's force constants, and are no sharp lines. A small v is a vacancy.", "structure_in_r²SCAN": {"shape": "One H lies between the sites, with 1 Ti at 1.73 Å and 2 Al at 1.78 Å. One Ti lies on a 4-fold site of Al, with 1 H at 1.73 Å and 4 N at 1.99 to 2.12 Å. Those two atoms are 1.73 Å apart.", "point_group": "Cs", "atoms_Å": {"H#1": "0.000 0.000 0.000", "Ti#2": "-0.008 1.619 -0.605", "Al#3": "-1.458 -0.869 -0.526", "Al#4": "1.464 -0.864 -0.524"}, "largest_force_left_eV/Å": 0.009}, "electrons_in_r²SCAN": {"net_spin_μB": 1, "moments_in_the_atoms'_spheres_μB": {"Ti#2": 0.75}, "least_gap_within_one_spin_at_the_k_point_eV": 0.78, "energies_of_other_net_spins_above_it_unrelaxed_eV": {"3 μB": 3.65}}, "top_of_the_host's_phonon_bands_in_r²SCAN": "898 cm⁻¹, from the force constants of a perfect cell of 160 sites. Those lack the long-range field of the longest longitudinal optical waves, which may lie higher, or in a gap. Without that field a gap among the optical bands can also close, and a mode in it then isn't listed.", "local_modes": [{"r²SCAN_wavenumber_cm⁻¹": 1855, "degeneracy": 1, "lies": "107% above the host's phonon bands", "motion": "It mainly stretches Ti#2–H#1.", "shares_of_its_kinetic_energy": {"H#1": 0.98}, "moves_for_a_longest_of_1": {"H#1": "-0.02 -0.98 0.18"}, "changes_of_bonds_with_those_moves": {"H#1–Ti#2": 0.99, "H#1–Al#3": -0.44, "H#1–Al#4": -0.41}, "direction_of_H#1's_move": "80° from the c axis", "isotopes_in_r²SCAN": [{"change": "D in place of H at H#1", "wavenumber_cm⁻¹": 1325, "shift_cm⁻¹": -530.4, "ratio_of_H's_to_D's": 1.4}], "by_method_cm⁻¹": {"r²SCAN": 1855, "HSE06": 1854, "PBEsol": 1803, "RPBE": 1809}, "methods'_range_as_%_of_their_mean": 2.9}, {"r²SCAN_wavenumber_cm⁻¹": 1556, "degeneracy": 1, "lies": "73% above the host's phonon bands", "shares_of_its_kinetic_energy": {"H#1": 0.97}, "moves_for_a_longest_of_1": {"H#1": "-1.00 0.02 0.00"}, "changes_of_bonds_with_those_moves": {"H#1–Al#3": -0.82, "H#1–Al#4": 0.84}, "direction_of_H#1's_move": "90° from the c axis", "isotopes_in_r²SCAN": [{"change": "D in place of H at H#1", "wavenumber_cm⁻¹": 1119, "shift_cm⁻¹": -436.6, "ratio_of_H's_to_D's": 1.39}], "by_method_cm⁻¹": {"r²SCAN": 1556, "HSE06": 1543, "PBEsol": 1499, "RPBE": 1513}, "methods'_range_as_%_of_their_mean": 3.7}, {"r²SCAN_wavenumber_cm⁻¹": 1236, "degeneracy": 1, "lies": "38% above the host's phonon bands", "shares_of_its_kinetic_energy": {"H#1": 0.95}, "moves_for_a_longest_of_1": {"H#1": "0.00 0.17 0.98"}, "changes_of_bonds_with_those_moves": {"H#1–Ti#2": 0.19, "H#1–Al#3": 0.39, "H#1–Al#4": 0.38}, "direction_of_H#1's_move": "10° from the c axis", "isotopes_in_r²SCAN": [{"change": "D in place of H at H#1", "wavenumber_cm⁻¹": 914, "shift_cm⁻¹": -322.0, "ratio_of_H's_to_D's": 1.352}], "by_method_cm⁻¹": {"r²SCAN": 1236, "HSE06": 1238, "PBEsol": 1184, "RPBE": 1204}, "methods'_range_as_%_of_their_mean": 4.4}], "light_atoms_in_r²SCAN": [{"atom": "H#1", "neighbours_Å": {"Ti#2": 1.728, "Al#3": 1.777, "Al#4": 1.779}, "principal_axes": [{"axis": "-0.02 -0.98 0.18", "force_constant_eV/Å²": 12.6, "own_wavenumber_cm⁻¹": 1841, "quartiles_cm⁻¹": [1860, 1860, 1860]}, {"axis": "-1.00 0.02 0.00", "force_constant_eV/Å²": 8.76, "own_wavenumber_cm⁻¹": 1537, "quartiles_cm⁻¹": [1560, 1560, 1560]}, {"axis": "0.00 0.18 0.98", "force_constant_eV/Å²": 5.44, "own_wavenumber_cm⁻¹": 1211, "quartiles_cm⁻¹": [1240, 1240, 1240]}], "harmonic_zero_point_energy_saved_by_D_meV": 83}], "bonds_by_method_Å": {"H#1–Ti#2": {"r²SCAN": 1.728, "HSE06": 1.73, "PBEsol": 1.732, "RPBE": 1.736}}, "host_crystal": {"primitive_cell_Å": ["3.1071 0.0000 0.0000", "-1.5536 2.6908 0.0000", "0.0000 0.0000 4.9789"], "supercell_matrices": {"72 sites": [[-3, -1, -1], [3, 1, -1], [0, -3, 1]]}}, "run_times": ["r²SCAN relaxation, force constants and local modes, in VASP, in the small cell (73 atoms): 1,420 s on 16 vCPUs (AMD EPYC).", "HSE06 relaxation and displacements, in VASP, in the small cell (73 atoms): 3,400 s on 32 vCPUs (AMD EPYC).", "PBEsol relaxation and displacements, in VASP, in the small cell (73 atoms): 710 s on 16 vCPUs (AMD EPYC).", "RPBE relaxation and displacements, in VASP, in the small cell (73 atoms): 698 s on 16 vCPUs (AMD EPYC).", "r²SCAN single point at another spin, in VASP, in the small cell (73 atoms): 105 s on 16 vCPUs (AMD EPYC)."]}